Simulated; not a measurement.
{"formula": "Ca4Hg3Cd", "space_group": "R-3m", "property": "plasma frequency and Fermi velocity", "method": {"name": "r²SCAN", "program": "The DFT code and BoltzTraP2 26.3.1", "known_error": "In our tests on 28 metals, its plasma frequencies missed the measured ones by 13% in the median and were mostly too high, most of all in the magnets Fe and FeSn, at 1.7 and 2.6 times the measured."}, "notes": ["BoltzTraP2 interpolated the bands from 1794 irreducible k-points. The sums over the Fermi surface are at 300 K, without spin–orbit coupling. The plasma frequency is Drude's, unscreened. All electrons are taken to have one mean free path λ, which isn't calculated. Correlations that make electrons heavier are left out."], "values": {"plasma_frequency_eV": 6.06, "rms_fermi_velocity_1e5_m_per_s": 8.28, "resistivity_times_mean_free_path_1e-16_ohm_m2": 11.6, "lowest_plasma_frequency_eV": 5.99, "highest_plasma_frequency_eV": 6.09, "resistivity_times_mean_free_path_along_best_axis_1e-16_ohm_m2": 11.5, "resistivity_times_mean_free_path_along_worst_axis_1e-16_ohm_m2": 11.9}, "structure": {"cell": {"a": 5.327, "c": 26.14}, "sites": [["Ca", "6c", 0, 0, 0.1231], ["Ca", "6c", 0, 0, 0.3733], ["Hg", "3a", 0, 0, 0], ["Hg", "6c", 0, 0, 0.247], ["Cd", "3b", 0, 0, 0.5]], "relaxed_in": "r²SCAN", "starting_structure": "a guess, made by putting other elements into another crystal's structure, and relaxing or resizing it with learned potentials"}, "ground_state": {"method": "r²SCAN", "program": "dft", "energy_above_hull_meV_per_atom": 1, "magnetic_order": "none"}, "notes_on_the_results": {"notes": ["The plasma frequency is 6.09 eV in the ab plane and 5.99 along c, with a root mean square of 6.06. On their own k-mesh, these sums have 0.55 states per eV and atom at the Fermi level.", "The resistivity times λ is 11.5 × 10⁻¹⁶ Ω m² in the ab plane and 11.9 along c, with a harmonic mean of 11.6."]}, "run_times": {"this_property": ["r²SCAN single point with band energies (8 atoms, 242 k-points, bands at 48 k-points): 24 s on 4 vCPUs (Intel Xeon).", "r²SCAN single point with band energies, 8 runs (8 atoms, 242 k-points): from 13 s (bands at 132 k-points) to 54 s (bands at 1,794 k-points) on 16 vCPUs (Intel Xeon), summing to 3.6 min.", "BoltzTraP2, band interpolation and Boltzmann transport, 5 runs (8 atoms, 6 bands): from 11 s (48 irreducible k-points) to 26 s (1,794 irreducible k-points) on 4 vCPUs (AMD EPYC), summing to 80 s.", "Together these used 65 vCPU-minutes."]}}